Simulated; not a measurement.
{"formula": "CsAuP2S7", "space_group": "C2/c", "property": "effective masses", "method": {"name": "r²SCAN+rVV10 without spin–orbit coupling or phonons, as the bare bands' conductivity masses, averaged over each edge's carriers at 300 K", "program": "The DFT code and BoltzTraP2 26.3.1", "known_error": "We have no test on bands as narrow as its holes', whose masses depend strongly on the functional, and whose real carriers often hop as small polarons, while in our tests the electrons' masses of 12 semiconductors were 8% off HSE06's."}, "notes": ["A carrier's mass is the harmonic mean over directions.", "The distance to the next band is the least at one k-point, among the states within 0.1 eV of the edge.", "A density-of-states mass gives the effective density of states at 300 K, and can lie under the conductivity mass where a band isn't parabolic.", "Spin–orbit coupling on its heavy atoms can change the masses markedly.", "Coordinates of k are in the reciprocal axes of the conventional cell.", "The remaining notes are on the crystal's structure and ground state.", "The gap in r²SCAN+rVV10 is typically 20 to 30% too narrow, by our tests."], "caution": "Some of these results are doubtful; see the notes after them.", "values": {"electron_mass_mₑ": 2.9, "electron_masses_by_direction_mₑ": {"at 29° from a": 2.0, "along b": 2.8, "along [10−1]": 5.1}, "electron_density_of_states_mass_mₑ": 2.5, "effective_density_of_conduction_states_at_300_K_per_cm3": 9.8e+19, "conduction_bottom_at": "zone-boundary point k = (0, 1, 0)", "distance_to_the_next_conduction_band_eV": 0.0, "hole_mass_mₑ": 6.3, "hole_masses_by_direction_mₑ": {"at 9° from c": 3.0, "at 9° from the normal to the bc plane": 12, "along b": 16}, "hole_density_of_states_mass_mₑ": 9.5, "effective_density_of_valence_states_at_300_K_per_cm3": 7.3e+20, "valence_top_at": "near k = (0.27, 0, −0.17)", "distance_to_the_next_valence_band_eV": 0.0}, "structure": {"cell": {"a": 8.433, "b": 9.241, "c": 14.744, "beta": 89.98}, "sites": [["Cs", "4e", 0, 0.2698, 0.25], ["Au", "4c", 0.25, 0.25, 0], ["P", "8f", 0.0137, 0.1631, 0.6358], ["S", "4e", 0, 0.6932, 0.25], ["S", "8f", 0.0174, 0.3111, 0.5306], ["S", "8f", 0.1901, 0.029, 0.6492], ["S", "8f", 0.2031, 0.0682, 0.8905]], "relaxed_in": "r²SCAN+rVV10", "starting_structure": "a guess, made by putting other elements into another crystal's structure, and relaxing or resizing it with learned potentials"}, "ground_state": {"method": "r²SCAN+rVV10", "program": "dft", "energy_above_hull_meV_per_atom": 0, "magnetic_order": "none"}, "notes_on_the_results": {"notes": ["HSE06 puts the valence top at zone-boundary point k = (0.5, 0.5, 0), so the holes' masses may differ from these."]}, "run_times": {"this_property": ["r²SCAN+rVV10 single point with band energies, 6 runs (22 atoms, 16 k-points): from 13 s (bands at 33 k-points) to 65 s (bands at 320 k-points) on 16 vCPUs (Intel Xeon), summing to 4.0 min.", "r²SCAN+rVV10 single point with band energies (22 atoms, 16 k-points, bands at 1 k-point): 19 s on 4 vCPUs (Intel Xeon).", "BoltzTraP2, band interpolation and Boltzmann transport (22 atoms, 9 bands, 573 irreducible k-points): 15 s on 4 vCPUs (Intel Xeon).", "Together these used 66 vCPU-minutes."]}}